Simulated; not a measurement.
{"material": "Im-3m Ta(110) on F-43m YNiSb(110)", "family": "metals on semiconductors and insulators", "design": {"substrate": "YNiSb", "film": "Ta", "fit": 1}, "method": "One abrupt interface between two stoichiometric slabs in vacuum, at 0 K, with the film strained to the substrate. Indices are on the axes of each space group's standard setting. Each crystal was relaxed beforehand in r²SCAN+rVV10 in VASP. The learned potential PET-MAD ranked its faces and endings, and with D3 chose the arrangement, and but for magnetic metals and some other magnets set the film's thinning and inner displacements and each slab's far face, which DFT holds as they are. r²SCAN+rVV10 in our DFT code (PAW, 480 eV, dipole correction) relaxed up to 6 Å on each side of the interface, and the same atoms of each slab alone, for up to three pairs of endings. The values are those of the pair with the highest work of separation less the cost of its two cuts, which is the potential's less what the bare slabs gain in DFT. Band edges are those of the unstrained bulk crystals in HSE06, plus any spin–orbit shift from r²SCAN in VASP, lined up by the atoms' potentials in each slab's middle, and followed to the interface along any field there.", "check_against_measurements": {"summary": "The barriers were compared with published measurements on 249 pairs, whatever face was measured and with a pair's two barriers related by its measured gap, and were 0.45 eV off for electrons and 0.53 for holes (root mean square), with the largest misses on wide gaps. Their differences between two substrates under one metal beat predicting none, though for electrons only narrowly without the gaps of over 5 eV, but those between two metals on one substrate didn't: they were 0.44 eV off against 0.38, though 70% of those measured at 0.2 eV or more had the right sign. The works were compared with those of 62 pairs, mostly from liquid drops on ceramics or glass and then raised by 28% (the median by which the solid metals' calculated surface energies exceed their liquids' measured surface tensions), and were 0.76 J/m² too high on average, most of all on nitrides, SiC and diamond, and their differences were worse than predicting none (1.04 against 0.54 J/m²). The dipole is unchecked. Where two metals' barriers were calculated to differ by 0.65 eV or more, the measured difference was typically a third of that, so a ranking of metals is the calculation's, and may not hold in real contacts. The 25 electron barriers that were calculated at 0.6 eV or less, with 1.5 eV or more for holes, were 0.5 eV too low on average. About a fifth of the library was added after this comparison: most of its magnets, ordered alloys and semimetals, every crystal of over 24 atoms, and those with Pr, Nd or a noble gas. Eleven electron barriers with those metals, seven of them Cr's, were then 0.77 eV off, or 0.43 without Cr on BN, which was 2.2 eV too low. Three more were stopped unfinished.", "properties": {"electron barrier": {"bar": "missed, with an error in a change of substrate of 0.63 eV, against a bar of 0.40 and 1.31 for predicting no change", "least_change_taken_as_resolved": "0.65 eV"}, "hole barrier": {"bar": "missed, with an error in a change of substrate of 0.80 eV, against a bar of 0.40 and 1.71 for predicting no change", "least_change_taken_as_resolved": "0.8 eV"}}, "failed": {"a barrier's change between two metals on one substrate": "an error of 0.44 eV, against a bar of 0.40 and 0.38 for predicting no change", "work of separation": "an error in a change of 1.04 J/m², against a bar of 0.45 and 0.54 for predicting no change"}}, "known_limit": "Against measurements of liquid metals on crystals with a gap, this method's works of separation did worse than predicting no change. They are those of ideal, clean faces, and can be many times the measured ones, above all on diamond, SiC and nitrides. Our DFT code often warns that a k-mesh, which is shifted off Γ, lacks the crystal's symmetry. For 107 bulk crystals with that warning, the HSE06 gaps were within 0.1 eV of VASP's. Its effect on the slabs is untested.", "warnings": ["Nothing tests how far the two crystals would react in time, or whether this interface could be grown. Other faces, endings or oxygen contents can give very different values."], "caution": "Some of these results are doubtful; see the notes after them.", "substrate": {"formula": "YNiSb", "space_group": "F-43m", "lattice_lengths_A": [6.312, 6.312, 6.312], "face": "(110)", "cells_in_the_ending": 1, "outer_planes_before_relaxing": "YNiSb, YNiSb at 2.2 Å", "on_the_relaxed_bare_face": "each element's outermost atom lies at a depth of 0.0 Å for Sb, 0.1 Å for Y and 0.3 Å for Ni", "hse06_gap_eV": 0.4, "r2scan_rvv10_gap_without_spin_orbit_coupling_eV": 0.4, "spin_orbit_coupling_included": true, "bare_ionisation_energy_eV": 3.79, "bare_electron_affinity_eV": 3.39}, "film": {"formula": "Ta", "space_group": "Im-3m", "lattice_lengths_A": [3.294, 3.294, 3.294], "face": "(110)", "cells_in_the_ending": 1, "outer_planes_before_relaxing": "Ta, Ta at 2.3 Å", "note": "The lattice lengths are the unstrained crystal's, and the bare levels the strained film's.", "bare_work_function_eV": 5.14}, "fit": "4 cells of Ta(110) on 1 of YNiSb(110), with [1-10] along [1-10], in 28.2 Å² and 50 atoms; the film is strained by −4.2% and −4.2% in the plane and +4.5% along its normal", "values": {"electron_barrier_eV": -0.0, "hole_barrier_eV": 0.41, "work_of_separation_J_per_m2": 3.38, "shortest_distance_across_A": 2.5, "interface_dipole_eV": 1.75}, "standard_errors": {}, "definitions": {"electron_barrier_eV": "The substrate's conduction edge less the Fermi level.", "hole_barrier_eV": "The Fermi level less the substrate's valence edge.", "work_of_separation_J_per_m2": "The energy to part the interface into two relaxed slabs, with the film still strained.", "shortest_distance_across_A": "The shortest distance between an atom of the substrate and one of the film.", "interface_dipole_eV": "How far joining raises the film's levels against the substrate's, from where a common vacuum level puts them."}, "search": ["the learned potential PET-MAD, with D3's dispersion, relaxed 32 placings, and has a work of separation of 3.38 J/m² for this one", "YNiSb ends, before relaxing and in one cell of its face, in YNiSb, YNiSb at 2.2 Å"], "other_endings": [], "bonding": "shortest distance across 2.50 Å (Ta–Ni, the film's atom first); contacts within 1.17 times their covalent radii and 0.7 Å of both atoms' shortest: Ta–Ni 14.2 per nm² at 2.50–3.10 Å, Ta–Sb 14.2 per nm² at 2.96–3.18 Å, Ta–Y 7.1 per nm² at 3.08–3.14 Å", "structure": {"cell_A": [[4.463, 0.0, 0.0], [0.0, 6.312, 0.0], [0.0, 0.0, 46.08]], "symbols": "Y Ni Sb Y Ni Sb Y Ni Sb Y Ni Sb Y Ni Sb Y Ni Sb Y Ni Sb Y Ni Sb Y Ni Sb Y Ni Sb Ta Ta Ta Ta Ta Ta Ta Ta Ta Ta Ta Ta Ta Ta Ta Ta Ta Ta Ta Ta", "substrate_atoms": 30, "positions_from_the_learned_potential_A": [[2.23, 3.2, 6.98], [4.46, 1.51, 7.17], [2.23, 0.06, 6.92], [0.0, 6.31, 9.23], [2.23, 4.71, 9.23], [4.46, 3.17, 9.21], [2.23, 3.16, 11.46], [0.0, 1.58, 11.46], [2.23, 0.0, 11.46], [0.0, 0.0, 13.69], [2.23, 4.73, 13.69], [0.0, 3.16, 13.69], [2.23, 3.16, 15.92], [0.0, 1.58, 15.92], [2.23, 0.0, 15.92], [0.0, 0.0, 18.15], [2.23, 4.73, 18.15], [0.0, 3.16, 18.15], [2.23, 3.16, 20.38], [0.0, 1.58, 20.38], [2.23, 0.0, 20.38], [0.0, 6.31, 22.59], [2.23, 4.73, 22.62], [4.46, 3.17, 22.62], [2.23, 3.17, 24.87], [0.0, 1.58, 24.79], [2.23, 0.01, 24.79], [0.0, 6.15, 26.92], [2.23, 4.51, 27.44], [0.0, 2.95, 27.14], [2.23, 2.99, 39.16], [2.23, 4.57, 36.83], [2.23, 2.99, 34.38], [2.23, 4.55, 31.93], [2.23, 2.96, 29.41], [4.46, 4.56, 39.16], [4.46, 6.14, 36.83], [4.46, 4.57, 34.38], [4.46, 6.13, 31.98], [4.46, 4.59, 29.58], [2.23, 6.14, 39.16], [2.23, 1.41, 36.83], [2.23, 6.14, 34.38], [2.23, 1.42, 31.92], [2.23, 6.16, 29.56], [4.46, 1.41, 39.16], [4.46, 2.99, 36.83], [4.46, 1.41, 34.38], [4.46, 3.0, 31.92], [4.46, 1.4, 29.64]], "relaxed_positions_A": [[2.23, 3.2, 6.98], [4.46, 1.51, 7.17], [2.23, 0.06, 6.92], [0.0, 6.31, 9.23], [2.23, 4.71, 9.23], [4.46, 3.17, 9.21], [2.23, 3.16, 11.46], [0.0, 1.58, 11.46], [2.23, 0.0, 11.46], [0.0, 0.0, 13.69], [2.23, 4.73, 13.69], [0.0, 3.16, 13.69], [2.23, 3.16, 15.92], [0.0, 1.58, 15.92], [2.23, 0.0, 15.92], [0.0, 0.0, 18.15], [2.23, 4.73, 18.15], [0.0, 3.16, 18.15], [2.23, 3.16, 20.38], [0.0, 1.58, 20.38], [2.23, 0.0, 20.38], [-0.0, 6.3, 22.59], [2.23, 4.72, 22.62], [4.46, 3.16, 22.63], [2.23, 3.17, 24.9], [-0.0, 1.57, 24.79], [2.23, 0.02, 24.78], [-0.0, 6.15, 26.95], [2.23, 4.51, 27.46], [-0.0, 2.95, 27.15], [2.23, 2.98, 39.23], [2.23, 4.56, 36.91], [2.23, 2.98, 34.46], [2.23, 4.55, 31.99], [2.23, 2.96, 29.42], [4.46, 4.56, 39.23], [4.46, 6.14, 36.91], [4.46, 4.56, 34.46], [4.46, 6.13, 32.06], [4.46, 4.59, 29.61], [2.23, 6.14, 39.23], [2.23, 1.4, 36.91], [2.23, 6.14, 34.46], [2.23, 1.41, 32.0], [2.23, 6.16, 29.63], [4.46, 1.4, 39.23], [4.46, 2.98, 36.91], [4.46, 1.4, 34.46], [4.46, 2.99, 32.01], [4.46, 1.4, 29.67]], "largest_force_eV_per_A": 0.038}, "notes_on_the_results": {"warnings": ["A negative barrier's size isn't reliable, since the edges were corrected after the charge had settled, and the k-mesh misses the band's extremum. It means that there is little or no barrier, and that the other is about the gap."]}, "run_times": ["structure search with the learned potential PET-MAD and D3 (50 atoms): 81 s on 16 vCPUs (AMD EPYC).", "r²SCAN+rVV10 potentials and edges of a bulk crystal in our DFT code (3 atoms): 7 s on 16 vCPUs (Intel Xeon).", "HSE06 band edges of a bulk crystal in our DFT code (3 atoms): 7 s on 16 vCPUs (AMD EPYC).", "r²SCAN+rVV10 relaxation of a slab in our DFT code, 3 runs (20 to 50 atoms): 40 to 129 s each on 16 vCPUs (AMD EPYC).", "r²SCAN+rVV10 single point of a slab in our DFT code, 3 runs (20 to 50 atoms): 32 to 140 s each on 16 vCPUs (AMD EPYC)."]}